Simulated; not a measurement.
{"formula": "Si2PoSe3", "space_group": "Cm", "property": "effective masses", "method": {"name": "r²SCAN+rVV10 without spin–orbit coupling or phonons, as the bare bands' conductivity masses, averaged over each edge's carriers at 300 K", "program": "The DFT code and BoltzTraP2 26.3.1", "known_error": "In our tests against HSE06 with spin–orbit coupling, r²SCAN's mean masses were 8% off for the electrons of 12 semiconductors and 13% off for the holes of nine, which were mostly too light."}, "notes": ["A carrier's mass is the harmonic mean over directions.", "The distance to the next band is the least at one k-point, among the states within 0.1 eV of the edge.", "Spin–orbit coupling on its heavy atoms can change the masses markedly.", "Coordinates of k are in the reciprocal axes of the conventional cell.", "The remaining notes are on the crystal's structure and ground state.", "Nearly all the compounds of Po from which the hull is built are copies of like elements' compounds, so a missing competing phase is likelier than usual."], "caution": "The crystal's structure or ground state is in some doubt; see the notes after the results.", "structure": {"cell": {"a": 11.352, "b": 6.025, "c": 6.343, "beta": 121.93}, "sites": [["Si", "4b", 0, 0.245, 0], ["Po", "2a", 0.3607, 0, 0.6148], ["Se", "2a", 0.1317, 0, 0.9329], ["Se", "2a", 0.6176, 0, 0.3141], ["Se", "2a", 0.8808, 0, 0.0965]], "relaxed_in": "r²SCAN+rVV10", "starting_structure": "a guess, made by putting other elements into another crystal's structure, with its cell estimated from like compounds, by learned potentials and a fit to DFT's volumes"}, "values": {"electron_mass_mₑ": 0.58, "electron_masses_by_direction_mₑ": {"at 24° from the normal to the ab plane": 0.38, "at 4° from [10−1]": 0.61, "along b": 1.1}, "electron_density_of_states_mass_mₑ": 0.61, "effective_density_of_conduction_states_at_300_K_per_cm3": 1.2e+19, "conduction_bottom_at": "zone-boundary point k = (1, 0, 0)", "distance_to_the_next_conduction_band_eV": 1.61, "hole_mass_mₑ": 1.5, "hole_masses_by_direction_mₑ": {"at 17° from [10−1]": 1.0, "along b": 1.4, "at 19° from [101]": 4.2}, "hole_density_of_states_mass_mₑ": 2.9, "effective_density_of_valence_states_at_300_K_per_cm3": 1.3e+20, "valence_top_at": "near k = (0.62, 0, −0.63)", "distance_to_the_next_valence_band_eV": 0.68}, "ground_state": {"method": "r²SCAN+rVV10", "program": "dft", "energy_above_hull_meV_per_atom": 77, "magnetic_order": "none"}, "notes_on_the_results": {"notes": ["The remaining notes are on the crystal's structure and ground state.", "Spin–orbit coupling narrows the gap in r²SCAN+rVV10 little, if at all. In our tests on such compounds of Pb, Bi or Po, that gap was typically 20 to 30% narrower than HSE06's, which may itself be too wide."]}, "run_times": {"this_property": ["r²SCAN+rVV10 single point with band energies, 2 runs (6 atoms, 48 k-points): 39 s (bands at 1 k-point) and 64 s (bands at 88 k-points) on 4 vCPUs (Intel Xeon).", "r²SCAN+rVV10 single point with band energies, 4 runs (6 atoms, 48 k-points): from 25 s (bands at 294 k-points) to 34 s (bands at 320 k-points) on 16 vCPUs (Intel Xeon), summing to 1.9 min.", "BoltzTraP2, band interpolation and Boltzmann transport (6 atoms, 2 bands, 600 irreducible k-points): 6 s on 4 vCPUs (AMD EPYC).", "Together these used 38 vCPU-minutes."]}}